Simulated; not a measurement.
{"property": "segregation of a dopant, solute or vacancy to a planar fault", "host": "Ru", "host_structure": "hcp", "fault": "top of the slip by 1/3[1 -1 0 0] on (0 0 0 1)", "guest": "Y on a site of Ru", "series": ["Guests on sites of Ru at the top of the slip by 1/3[1 -1 0 0] on (0 0 0 1) in hcp Ru"], "definition": "A segregation energy is that of the cell with the guest at a site, less that with it at the reference, 9.7 Å from the fault's middle. A negative one means that the fault binds the guest. The crystal has slipped by 0.56 of the vector, where its energy is highest, so a negative one lowers the barrier to slip.", "method": "r²SCAN, with plane waves and PAW, in a fixed periodic cell of 120 sites, in which the faults lie 21 Å apart and the guest 9.4 Å from its images. The learned potential PET-MAD, which knows no charge, relaxed 15 starts, with the guest or its neighbours pushed off each site. r²SCAN relaxed every atom, from each ideal site, keeping each start's symmetry, with each atomic plane's centre held sideways. The plane waves faded out smoothly about a cutoff of 450 eV, with Gaussian smearing of 0.2 eV, and energies are taken to zero width. It was relaxed on 4×4×1 k-points, and its energy is on 7×7×2. The DFT code's search for lower electronic states ran on each final structure, on the coarser mesh, and included magnetic ones. PBEsol and RPBE repeated the main sites as single points on r²SCAN's structures, at 360 and 360 eV. The structures were scaled by 0.996 for PBEsol and 1.011 for RPBE, which brings the pure host to that functional's own volume. There is no spin–orbit coupling, and no vibration or temperature. Neighbours are listed out to 3.22 Å, or to 1.22 times the nearest one's distance if that is more.", "known_errors": "These segregation energies haven't been checked against measurements. Wider or longer cells, or denser k-meshes, moved the energies of ten substitutional solutes in nonmagnetic elemental metals by 0.005 eV (5%) on average, and at most by 0.02. Larger cells weren't tried in compounds. A search with three times the starts and no symmetry changed one of 13 cases drawn at random, none of them an interstitial, by over 0.01 eV. That was Ni in TiN, by 0.06, which can leave its site in several directions. A metal's expansion is an estimate, corrected by the finer mesh's stress and a guessed stiffness, and can differ by 0.05 Å from its relaxed structure's.", "doubts": ["Some of these results are doubtful; see the notes after them."], "segregation_energy_on_the_site_nearest_the_fault's_middle_eV": {"r2SCAN": -1.122, "PBEsol": -1.093, "RPBE": -1.038}, "agreement": "The methods agree on the sign. They span 0.084, or 8% of their mean size.", "sites": [{"height_ang": -1.15, "segregation_energy_eV": {"r2SCAN": -1.122, "PBEsol": -1.093, "RPBE": -1.038}, "r2SCAN": {"without_the_guest": {"neighbours_ang": "3 Ru at 2.618, 2 Ru at 2.673, 6 Ru at 2.704, 1 Ru at 3.219", "bader_charge_e": -0.02}, "neighbours_ang": "2 Ru at 2.720, 2 Ru at 2.801, 4 Ru at 2.822, 1 Ru at 2.826, 2 Ru at 2.832, 1 Ru at 3.153, 1 Ru at 3.213", "move_off_the_site_ang": 0.14, "bader_charge_e": 1.5, "segregation_on_the_coarser_mesh_eV": -1.102}}, {"height_ang": -3.25, "segregation_energy_eV": {"r2SCAN": -0.154, "PBEsol": -0.108, "RPBE": -0.133}, "r2SCAN": {"without_the_guest": {"neighbours_ang": "3 Ru at 2.618, 3 Ru at 2.633, 6 Ru at 2.704", "bader_charge_e": 0.02}, "neighbours_ang": "2 Ru at 2.740, 2 Ru at 2.765, 4 Ru at 2.782, 1 Ru at 2.802, 3 Ru at 2.840", "move_off_the_site_ang": 0.16, "bader_charge_e": 1.49, "segregation_on_the_coarser_mesh_eV": -0.133}}, {"height_ang": -5.37, "segregation_energy_eV": {"r2SCAN": 0.034}, "r2SCAN": {"without_the_guest": {"neighbours_ang": "3 Ru at 2.633, 3 Ru at 2.654, 6 Ru at 2.704", "bader_charge_e": 0.0}, "neighbours_ang": "1 Ru at 2.740, 3 Ru at 2.751, 2 Ru at 2.755, 6 Ru at 2.786", "move_off_the_site_ang": 0.02, "bader_charge_e": 1.46, "segregation_on_the_coarser_mesh_eV": 0.047}}, {"height_ang": -7.52, "segregation_energy_eV": {"r2SCAN": -0.101}, "r2SCAN": {"without_the_guest": {"neighbours_ang": "3 Ru at 2.643, 3 Ru at 2.654, 6 Ru at 2.704", "bader_charge_e": -0.01}, "neighbours_ang": "5 Ru at 2.756, 1 Ru at 2.762, 6 Ru at 2.787", "move_off_the_site_ang": 0.0, "bader_charge_e": 1.47, "segregation_on_the_coarser_mesh_eV": -0.131}}, {"height_ang": 9.65, "role": "the reference", "stands_at_eV": 0.0, "r2SCAN": {"without_the_guest": {"neighbours_ang": "3 Ru at 2.636, 3 Ru at 2.643, 6 Ru at 2.704", "bader_charge_e": 0.0}, "neighbours_ang": "6 Ru at 2.752, 6 Ru at 2.782", "move_off_the_site_ang": 0.01, "bader_charge_e": 1.47}}], "change_in_the_fault's_energy_for_each_percent_of_those_sites_mJ_per_m2": {"about": "It's an estimate for dilute guests spread at random, with no segregation. One part sums the energies on the 6 atomic planes of Ru nearest the fault, and is uncertain by about 15.3, from the reference alone. The other is from the fault's own stress, as each per cent changes the lattice by +0.239%, taken as alike along all axes.", "r2SCAN": -60.6, "its_parts": {"from_the_sites": -62.8, "from_the_lattice": 2.2}}, "relaxation_volume_at_the_reference_from_the_cell's_pressure_r2SCAN_ang3": 9.7, "clean_fault_r2SCAN": {"energy_mJ_per_m2": 1026, "expansion_along_the_normal_ang": 0.11, "volume_for_each_site_ang3": 13.57}, "perfect_crystal_r2SCAN": {"space_group": "P6_3/mmc (194)", "unstrained_cell_to_which_the_indices_refer": {"a_ang": 2.704, "b_ang": 2.704, "c_ang": 4.263, "alpha": 90.0, "beta": 90.0, "gamma": 120.0}, "bulk_modulus_at_fixed_shape_and_sites_GPa": 338}, "structures_r2SCAN": {"about": "The atoms are those nearest the guest, in Å from it, with z along the fault's normal.", "cell_ang": [[8.113, -4.684, 0.0], [0.0, 9.368, 0.0], [0.0, 0.874, 21.427]], "at_a_height_of_-1.15_ang": ["Y 0.000 0.000 0.000", "Ru -1.455 0.100 2.296", "Ru 1.455 0.100 2.296", "Ru -1.377 -0.804 -2.302", "Ru 1.377 -0.804 -2.302", "Ru 2.818 -0.011 -0.134", "Ru -2.818 -0.011 -0.134", "Ru -1.398 -2.451 -0.111", "Ru 1.398 -2.451 -0.111", "Ru 0.000 1.608 -2.323", "Ru 1.416 2.450 -0.105", "Ru -1.416 2.450 -0.105", "Ru 0.000 -2.258 2.200", "Ru 0.000 2.390 2.147", "Ru 2.674 1.548 -2.221", "Ru -2.674 1.548 -2.221", "Ru 0.000 -3.103 -2.251", "Ru -2.696 -2.231 2.180", "Ru 2.696 -2.231 2.180", "Ru 2.719 2.415 2.182", "Ru -2.719 2.415 2.182", "Ru 0.000 -0.001 -4.361", "Ru 0.000 0.878 4.293", "Ru 4.049 0.099 2.189", "Ru -4.049 0.099 2.189", "Ru -4.052 -2.348 -0.148", "Ru 4.052 -2.348 -0.148", "Ru 0.000 -4.686 -0.192", "Ru 4.053 -0.790 -2.266", "Ru -4.053 -0.790 -2.266"], "at_the_reference": ["Y 0.000 0.000 0.000", "Ru 1.401 0.809 -2.223", "Ru 0.000 -1.620 -2.223", "Ru -1.401 0.809 -2.223", "Ru 0.000 -1.614 2.231", "Ru 1.398 0.806 2.231", "Ru -1.398 0.806 2.231", "Ru 1.387 2.411 0.010", "Ru -1.387 2.411 0.010", "Ru -1.393 -2.408 0.012", "Ru 1.393 -2.408 0.012", "Ru 2.783 -0.003 0.011", "Ru -2.783 -0.003 0.011", "Ru -2.689 -1.553 -2.120", "Ru 2.689 -1.553 -2.120", "Ru 0.000 3.107 -2.120", "Ru -2.689 -1.552 2.135", "Ru 2.689 -1.552 2.135", "Ru 0.000 3.106 2.134", "Ru 0.000 -0.001 -4.268", "Ru 0.000 -0.001 4.270", "Ru -2.711 3.123 -2.140", "Ru -1.349 -3.910 -2.142", "Ru 1.349 -3.910 -2.142", "Ru 2.711 3.124 2.155", "Ru -2.711 3.124 2.155", "Ru 1.350 -3.911 2.156", "Ru 4.056 2.340 0.013", "Ru 0.000 -4.682 0.015", "Ru -4.056 2.340 0.013"]}, "notes_on_the_results": {"doubts": ["The two farthest sites differ by 0.101 eV, or 9% of the largest energy near the fault, so the reference is that uncertain."]}, "run_times": ["r²SCAN relaxation of the perfect crystal, in the DFT code (2 atoms): 19 s on 8 vCPUs (AMD EPYC).", "r²SCAN single points of the perfect crystal, in the DFT code (10 atoms): 38 s on 8 vCPUs (AMD EPYC).", "r²SCAN relaxations and single points along a slip, in the DFT code, 2 runs (10 atoms): 110 to 1,107 s each on 16 vCPUs (AMD EPYC).", "a search of a guest's sites and forms on the learned potential PET-MAD (120 atoms): 62 s on 16 vCPUs (AMD EPYC).", "r²SCAN runs of the wide cell without a guest, in the DFT code, 2 runs (120 atoms): 170 to 1,197 s each on 16 vCPUs (AMD EPYC).", "r²SCAN relaxation and single point of a guest at one site, in the DFT code, 5 runs (120 atoms): 2,243 to 3,739 s each on 16 vCPUs (AMD EPYC).", "PBEsol search for the perfect crystal's volume, in the DFT code (2 atoms): 7 s on 8 vCPUs (AMD EPYC).", "PBEsol single points on r²SCAN's structures, in the DFT code, 3 runs (120 atoms): 890 to 1,015 s each on 16 vCPUs (AMD EPYC).", "RPBE search for the perfect crystal's volume, in the DFT code (2 atoms): 9 s on 8 vCPUs (AMD EPYC).", "RPBE single points on r²SCAN's structures, in the DFT code, 3 runs (120 atoms): 858 to 1,316 s each on 16 vCPUs (AMD EPYC)."]}